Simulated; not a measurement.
{"series": "Adsorption of CF3COOH on α-Al₂O₃(0001)", "what_changes": "how the surface is ended", "about": "These values are gathered from the members' own records, and the series may have further members that aren't given here. A pair of members is compared in the methods that have both. The methods disagree on it if two put it in opposite orders, each by more than any stated margin, and it's otherwise too close to tell if one is within that margin. Signs are counted likewise. A percentage is null where the mean size is within the margin. Agreement between methods doesn't show that they're right.", "quantities": [{"quantity": "adsorption energy, in eV", "methods_and_checks": ["Plane-wave PAW DFT, with one adsorbate in a periodic slab's cell. A learned potential proposed the poses, r²SCAN+rVV10 relaxed the best, and the other functionals took its lowest structure, which they relaxed again on metals and left as it was elsewhere, so another form may be lower in them. Each value is for the lowest structure found in which the adsorbate stays whole, counted from the clean slab and the free adsorbate, and is negative for binding. A member that reacted in every start, or in effect in its lowest structure, is missing. Reactions weren't searched for and no barrier was calculated, so a member with no remark on a lower product may be only metastable too. Members can also differ in their cell, as each one's coverage shows, and unlike surfaces in their slab's thickness and in how fully they're ended."], "members": [{"member": "bare α-Al₂O₃(0001)", "note": "0.7 per nm²; O bonded to the surface's Al at 1.77 Å, hydrogen-bonded, with 1 Al–O bond of the slab opened; the search also met a lower product of a reaction, at -2.65 eV in r²SCAN+rVV10; its class is unchecked against measurements", "r²SCAN+rVV10": -1.46, "rev-vdW-DF2": -1.14, "RPBE-D3": -0.81, "HSE06-D3": -1.28, "ωB97M-V": -1.34}, {"member": "fluorinated α-Al₂O₃(0001), with 15.3 bridging F per nm²", "note": "0.7 per nm²; no bond to the surface; its class is unchecked against measurements", "r²SCAN+rVV10": -0.36, "rev-vdW-DF2": -0.26, "RPBE-D3": -0.25, "HSE06-D3": -0.31, "ωB97M-V": -0.35}, {"member": "hydroxylated α-Al₂O₃(0001), with 15.3 bridging OH per nm²", "note": "0.7 per nm²; H bonded to the surface's O at 1.22 Å, hydrogen-bonded, with 1 O–H bond much stretched; its class is unchecked against measurements; its own record has a doubt", "r²SCAN+rVV10": -1.18, "rev-vdW-DF2": -1.11, "RPBE-D3": -1.07, "HSE06-D3": -1.16, "ωB97M-V": -1.06}], "agreement": {"margin": 0.05, "all methods": {"on_each_member's_sign": {"agree": 3, "disagree": 0}, "on_each_pair's_order": {"agree": 2, "disagree": 1}}, "rev-vdW-DF2 against r²SCAN+rVV10": {"on_each_member's_sign": {"agree": 3, "disagree": 0}, "on_each_pair's_order": {"agree": 2, "disagree": 0, "too_close_to_tell": 1}, "mean_difference": 0.163, "mean_absolute_difference_as_percent_of_the_mean_size": 16.3, "mean_absolute_difference_in_changes_between_members_as_percent_of_their_mean_size": 22.7}, "RPBE-D3 against r²SCAN+rVV10": {"on_each_member's_sign": {"agree": 3, "disagree": 0}, "on_each_pair's_order": {"agree": 2, "disagree": 1}, "mean_difference": 0.29, "mean_absolute_difference_as_percent_of_the_mean_size": 29.0, "mean_absolute_difference_in_changes_between_members_as_percent_of_their_mean_size": 49.1}, "HSE06-D3 against r²SCAN+rVV10": {"on_each_member's_sign": {"agree": 3, "disagree": 0}, "on_each_pair's_order": {"agree": 3, "disagree": 0}, "mean_difference": 0.0833, "mean_absolute_difference_as_percent_of_the_mean_size": 8.3, "mean_absolute_difference_in_changes_between_members_as_percent_of_their_mean_size": 14.5}, "ωB97M-V against r²SCAN+rVV10": {"on_each_member's_sign": {"agree": 3, "disagree": 0}, "on_each_pair's_order": {"agree": 3, "disagree": 0}, "mean_difference": 0.0833, "mean_absolute_difference_as_percent_of_the_mean_size": 8.3, "mean_absolute_difference_in_changes_between_members_as_percent_of_their_mean_size": 10.0}}}]}